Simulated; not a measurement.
{"material": "amorphous Si₄₉Al₃₉Mg₁₂ oxide", "family": "silicate, aluminate and oxynitride glasses", "design": {"Al": 39, "Mg": 12, "Sr": 0, "La": 0, "Y": 0, "Sc": 0, "Ta": 0, "Ti": 0, "nitrogen": 0}, "nominal_atomic_percent": {"Si": 18.25, "Al": 14.53, "Mg": 4.47, "O": 62.76}, "method": "One small cell of this glass, which a learned potential quenched from the melt. r²SCAN in the DFT code relaxed the atoms without spin, in a cell whose volume the potential had set, and HSE06 was run on the result. A gap lies between a cell's highest filled and lowest empty levels at Γ, so tail and defect states count. The formation energy is from the elements' crystals and O₂ and N₂ molecules, with no correction. The quench is many orders of magnitude faster than any real melt's, and the glass has no hydrogen or pores, so a deposited film may be denser or lighter. This composition may crystallise or unmix when it is really melted.", "check_against_measurements": "None of these values has been checked against measurements.", "atoms_in_the_cell": {"Al": 12, "Mg": 4, "O": 52, "Si": 15}, "shows_crystalline_order": false, "formation_energy_ev_per_atom": -2.981, "r2scan_gap_ev": 4.581, "hse06_gap_ev": 5.685, "relaxation": {"converged": true, "steps": 6, "energy_change_ev": -0.113, "largest_force_left_ev_per_angstrom": 0.043}, "structure_from_the_learned_potential": {"cubic_cell_side_angstrom": 10.367, "positions_angstrom": {"Al": [[0.549, 8.744, 2.424], [5.145, 8.588, 2.221], [1.846, 0.754, 1.728], [4.302, 2.032, 4.66], [9.512, 1.172, 7.584], [4.193, 6.899, 10.192], [6.329, 8.817, 8.242], [4.411, 6.513, 7.324], [0.446, 3.356, 0.874], [8.839, 7.336, 9.761], [3.281, 3.439, 1.966], [2.966, 9.585, 4.427]], "Mg": [[2.33, 0.98, 6.872], [3.847, 9.724, 9.684], [1.31, 6.009, 8.567], [5.428, 3.947, 9.559]], "O": [[0.618, 1.952, 6.799], [2.506, 6.329, 10.171], [7.587, 6.814, 0.383], [0.51, 7.992, 7.779], [3.321, 2.275, 8.204], [2.014, 8.747, 5.618], [4.6, 8.82, 4.043], [9.563, 5.902, 9.037], [9.183, 7.58, 5.913], [4.117, 8.359, 0.768], [9.527, 8.217, 3.352], [5.283, 5.607, 0.243], [2.651, 9.704, 8.022], [7.106, 8.247, 4.457], [3.826, 3.21, 0.222], [2.03, 9.831, 2.947], [9.91, 8.507, 0.031], [7.08, 4.5, 1.662], [8.1, 10.288, 0.612], [6.633, 2.073, 0.446], [2.795, 0.806, 0.163], [4.328, 4.863, 7.992], [9.584, 3.45, 8.123], [0.257, 10.356, 1.422], [7.291, 3.57, 5.345], [7.529, 4.097, 9.549], [2.931, 5.119, 2.148], [1.457, 7.358, 2.034], [5.719, 2.9, 7.508], [5.834, 1.487, 5.287], [9.873, 0.655, 9.224], [9.872, 4.153, 5.623], [2.768, 7.052, 7.516], [5.105, 7.524, 8.683], [9.634, 10.023, 6.739], [5.789, 10.145, 1.73], [8.289, 5.873, 4.386], [5.938, 7.021, 2.356], [5.873, 9.168, 6.606], [1.27, 2.874, 9.769], [1.65, 2.499, 1.96], [3.183, 0.764, 5.15], [5.922, 10.117, 9.443], [4.179, 2.498, 3.031], [0.552, 5.064, 1.037], [7.946, 5.272, 7.104], [5.151, 6.84, 5.805], [9.16, 2.877, 1.022], [7.922, 1.637, 7.082], [1.526, 4.534, 7.349], [8.144, 8.286, 8.286], [3.711, 3.304, 5.761]], "Si": [[1.84, 5.989, 1.328], [8.351, 4.756, 5.567], [2.016, 8.449, 7.19], [7.685, 3.333, 0.697], [9.429, 8.53, 7.158], [8.557, 7.508, 4.415], [2.747, 2.299, 9.777], [4.165, 3.412, 7.256], [6.737, 2.328, 6.288], [8.624, 4.698, 8.468], [9.614, 10.105, 0.125], [5.697, 8.268, 5.261], [6.523, 6.012, 1.262], [6.58, 0.399, 0.492], [0.365, 3.576, 6.898]]}}, "structure_relaxed_by_dft": {"cubic_cell_side_angstrom": 10.367, "positions_angstrom": {"Al": [[0.544, 8.722, 2.414], [5.173, 8.587, 2.218], [1.827, 0.781, 1.752], [4.323, 1.997, 4.653], [9.521, 1.168, 7.573], [4.184, 6.913, 10.182], [6.333, 8.832, 8.23], [4.4, 6.52, 7.297], [0.448, 3.382, 0.912], [8.842, 7.348, 9.754], [3.298, 3.437, 2.007], [2.963, 9.567, 4.425]], "Mg": [[2.33, 1.002, 6.855], [3.809, 9.744, 9.689], [1.314, 6.006, 8.563], [5.423, 3.962, 9.535]], "O": [[0.619, 1.976, 6.805], [2.507, 6.314, 10.174], [7.567, 6.828, 0.35], [0.494, 8.007, 7.775], [3.305, 2.279, 8.217], [2.011, 8.721, 5.606], [4.606, 8.827, 4.03], [9.568, 5.906, 9.039], [9.15, 7.583, 5.916], [4.13, 8.373, 0.761], [9.531, 8.167, 3.339], [5.273, 5.614, 0.235], [2.636, 9.708, 8.001], [7.102, 8.242, 4.426], [3.839, 3.214, 0.238], [2.024, 9.834, 2.948], [9.937, 8.48, 0.064], [7.077, 4.499, 1.654], [8.107, 10.253, 0.552], [6.64, 2.07, 0.45], [2.771, 0.831, 0.173], [4.319, 4.869, 7.974], [9.572, 3.462, 8.128], [0.25, 10.356, 1.422], [7.301, 3.544, 5.377], [7.521, 4.11, 9.552], [2.951, 5.118, 2.146], [1.515, 7.379, 2.028], [5.708, 2.907, 7.53], [5.84, 1.471, 5.317], [9.935, 0.602, 9.193], [9.87, 4.185, 5.663], [2.758, 7.062, 7.525], [5.097, 7.528, 8.663], [9.635, 10.039, 6.682], [5.807, 10.157, 1.742], [8.261, 5.862, 4.397], [5.941, 7.012, 2.34], [5.895, 9.164, 6.586], [1.275, 2.918, 9.801], [1.645, 2.525, 1.986], [3.202, 0.732, 5.156], [5.895, 10.114, 9.45], [4.183, 2.42, 3.013], [0.541, 5.092, 1.067], [7.919, 5.274, 7.121], [5.136, 6.849, 5.781], [9.163, 2.865, 1.005], [7.9, 1.614, 7.154], [1.543, 4.524, 7.368], [8.163, 8.326, 8.296], [3.705, 3.264, 5.758]], "Si": [[1.854, 5.985, 1.341], [8.341, 4.751, 5.581], [2.001, 8.448, 7.182], [7.692, 3.33, 0.693], [9.426, 8.557, 7.134], [8.546, 7.49, 4.414], [2.743, 2.333, 9.793], [4.156, 3.41, 7.248], [6.745, 2.307, 6.315], [8.617, 4.708, 8.47], [9.643, 10.084, 0.106], [5.705, 8.266, 5.244], [6.519, 6.007, 1.241], [6.589, 0.389, 0.487], [0.366, 3.593, 6.923]]}}, "run_times": ["a learned potential's quench at 7 K/ps in LAMMPS, 4 melts to a run, 4 runs (400 atoms): 3,449 to 3,938 s each on 4 vCPUs (AMD EPYC, Intel Xeon).", "a learned potential's quench of 6 small cells in LAMMPS (81 atoms): 231 s on 4 vCPUs (AMD EPYC).", "r²SCAN relaxation, 6 runs (81 to 83 atoms): 34 to 61 s each on 16 vCPUs (Intel Xeon).", "r²SCAN single point, 6 runs (81 to 83 atoms): 4 to 12 s each on 16 vCPUs (AMD EPYC, Intel Xeon).", "HSE06 single point, 6 runs (81 to 83 atoms): 19 to 43 s each on 16 vCPUs (Intel Xeon)."]}